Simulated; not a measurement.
{"reaction": "Rh(C2H4)Cp + SiH4 → RhH(C2H4)(SiH3)Cp", "what": "Oxidative addition in the gas: the metal inserts into the Si–H bond of SiH4.", "abbreviations": {"Cp": "cyclopentadienyl, C5H5"}, "about": "One reaction of two uncharged molecules in the gas. The first is a precursor for atomic layer or chemical vapour deposition, a fragment of one or the product of its earlier exchanges, and the other a co-reactant, etchant, by-product or radical that it may meet. Such reactions run where doses overlap, and are only analogues of those on a surface. The reaction was listed by rule, so the same pair may react faster in another way, and its molecules may never have been made. Each is taken as a monomer, though some, such as BH3 and many of Al's, dimerise. Formulas show which atoms are joined, and no multiple bonds.", "method": {"program": "PySCF 2.15.1, in Gaussian basis sets with density fitting. Elements beyond Kr have scalar-relativistic core potentials, and lighter ones no relativity.", "search": "The learned potential OrbMol-v2 searched each molecule's shapes, conformers and spins. It sought the path from random guesses with the bonds half made, and by drawing the free molecules together, and followed each saddle down on both sides. Isomers of one complex are taken to interconvert freely.", "structures": "The lowest few forms of each molecule and the lowest path's saddles were relaxed in ωB97X-D3(BJ), in def2-TZVP with def2-SVP on C and H. So were that path's intermediates, and the reactants' complex and the deepest one where the potential binds them by over 34 kJ/mol, in one whole spin. That functional also gave the harmonic vibrations (by finite differences), the dipoles, the Mayer bond orders and the Hirshfeld charges, whose free atoms are spherical, spin-restricted Hartree–Fock ones.", "energies": "Single points on those structures in def2-TZVPD, with no counterpoise correction. ωB97M-V is the main method, and each molecule has the spin that is lowest in it. Open shells are unrestricted, and so is a singlet saddle, pair's complex or molecule with a partly filled d shell, where ωB97X-D3(BJ) finds that lower. Those states were tested for stability only in that functional, from which the others start. The d⁰ molecules of Cr, Ru and Os were tested too, unless a doubt says otherwise, but are taken as open shells only where all four functionals prefer that by 8 kJ/mol or more, since exact exchange favours it. Other singlet molecules are restricted and untested. r²SCAN has no exact exchange, and usually puts barriers too low. Spin–orbit coupling is left out, but for the levels of free O, OH and halogen atoms, which are from separate first-order PBE0 runs in our DFT code.", "CCSD(T)": "On restricted Hartree–Fock orbitals with a frozen core, in def2-TZVPP, plus MP2's change on going to def2-QZVPP. It isn't extrapolated to a complete basis. Transition metals' outer s and p shells, and the d shells of Ga to Br and In to I, are correlated in these valence bases with no counterpoise correction, which overbinds their saddles and complexes (by up to 26 kJ/mol, or 39%, in a few tests in MP2).", "thermal_terms": "Ideal gases at 1 bar, of rigid rotors with unscaled harmonic vibrations, each in one conformer. The entropy of modes under about 100 cm⁻¹ is damped by Grimme's formula. All the methods share these terms.", "rates": "Transition-state theory from the free reactants over each saddle, with Eckart's tunnelling. That is in series with their meeting, as hard spheres 5 Å across, and with the products' parting, by detailed balance with such a meeting (or for a single product, with its falling apart at kT/h). They're forward rates, in the limit of high pressure, with any complex in a steady state. An error of 10 kJ/mol changes one eightfold at 300 °C. The shared entropies' error can be tenfold too, and isn't in the spread."}, "known_errors": ["Against measurements on small molecules, ωB97M-V missed three of our five marks. Its reaction enthalpies are off by 7 kJ/mol on average (8%) in 27 cases with no transition metal, which passed, and by 20 (24%) in 14 with one, which missed. Its 16 rates of abstraction are off threefold on average, which passed. Its 12 other rates are off twentyfold, and their changes between like cases by 106%, which missed. The worst are its only two of transition metals: Ti(NMe2)4 with NH3 is ten million times too slow, for no known reason, and Fe(CO)4 with H2, which changes spin, 20,000 times too fast. Its 20 activation energies are off by 7 kJ/mol (42%), which missed. In that order CCSD(T), which lacks that Ti case, is off by 6%, 16%, elevenfold, eightfold and 21%. Four more cases have no calculated rate. Nearly all the rates are of silanes and germanes, and none is of Mo, W, Ru, Rh or Ir, nor of an exchange between centres, a silylation, an addition to an oxo or a transfer of O.", "In 47 random cases with a rate, most of them small, a separate search from other random starts gave one over ten times higher in 1 (2%), by 300,000 times, and over ten times lower in 2.", "DFT refines only the potential's lowest saddle for a stage, unless that fails. "], "molecules": {"Rh(C2H4)Cp": {"spin": "singlet", "other_spins_over_it_kJ_mol": {"triplet": {"ωB97M-V": 27.5, "PW6B95-D3(BJ)": 28.3, "PBE0-D3(BJ)": 26.4, "r²SCAN-D4": 26.0}}, "charges_e": ["Rh +0.31"], "dipole_D": 0.88, "symmetry_number": 1}, "SiH4": {"spin": "singlet", "reacting_bonds": ["Si–H 1.48 Å, order 0.96"], "charges_e": ["Si +0.29"], "dipole_D": 0.0, "symmetry_number": 12}, "RhH(C2H4)(SiH3)Cp": {"spin": "singlet", "reacting_bonds": ["Rh–Si 2.29 Å, order 0.84", "Rh–H 1.55 Å, order 0.71"], "charges_e": ["Rh +0.29"], "dipole_D": 2.69, "symmetry_number": 1}}, "the_parted_bond_in_the_product": "Si–H 2.15 Å, order 0.21", "reaction_enthalpy_at_298_K_kJ_mol": {"ωB97M-V": -165.1, "PW6B95-D3(BJ)": -158.7, "PBE0-D3(BJ)": -174.7, "r²SCAN-D4": -184.7, "CCSD(T)": -173.6, "range": "26.0 kJ/mol, 15% of their mean size", "signs": "agree"}, "of_which_zero_point_kJ_mol": 12.8, "reaction_entropy_at_298_K_J_mol_K": -146.6, "ωB97M-V_reaction_free_energy_at_1_bar_kJ_mol": {"100 °C": -110.1, "200 °C": -95.2, "300 °C": -80.5, "400 °C": -65.9}, "paths": [{"whole_spin": "singlet", "tries": 76, "path": "The lowest found. A lower one may exist.", "stages": [{"no_barrier": "On the potential the free reactants can fall together into the product with no barrier. ωB97X-D3(BJ) single points at 25 places on that approach, from +9 to -191 kJ/mol over those molecules in their lowest spins, show none over 4 kJ/mol, though one between two of them wouldn't show, and that functional and basis tend to bind more than ωB97M-V does."}]}], "rates": {"no_saddle": "The methods enter only by the reaction's free energy, so their agreement says nothing of the rate's error.", "°C": [100, 200, 300, 400], "log10_rate_constant_cm3_per_molecule_and_s": {"hard spheres": [-9.4, -9.3, -9.3, -9.2]}, "ωB97M-V_log10_chance_per_collision": [0.0, 0.0, 0.0, 0.0], "ωB97M-V_limited_at_300_°C_by": "the reactants' meeting, so this is only a ceiling, and the need to line up can make the real rate far lower"}, "doubts": ["A single product has to lose its energy in collisions, so at a reactor's low pressure the rate can be far lower, or the product may fall apart in another way."], "run_times": ["search over shapes, conformers and spins, with the learned potential OrbMol-v2, 3 runs (5 to 22 atoms): 13 to 163 s each on 4 vCPUs (Intel Xeon).", "ωB97X-D3(BJ) relaxations and vibrations, and single points in four functionals, in PySCF, 2 runs (17 to 22 atoms): 1,789 to 2,237 s each on 8 vCPUs (AMD EPYC).", "ωB97X-D3(BJ) relaxations and vibrations, and single points in four functionals, in PySCF (5 atoms): 24 s on 4 vCPUs (AMD EPYC).", "search for a reaction's path, with the learned potential OrbMol-v2 (22 atoms): 619 s on 16 vCPUs (AMD EPYC).", "ωB97X-D3(BJ) single points along a path, in PySCF (22 atoms): 825 s on 8 vCPUs (AMD EPYC).", "CCSD(T) in a triple-zeta basis, and MP2 in that and a quadruple-zeta one, in PySCF, 2 runs (17 to 22 atoms): 5,157 to 8,542 s each on 32 vCPUs (AMD EPYC, Intel Xeon).", "CCSD(T) in a triple-zeta basis, and MP2 in that and a quadruple-zeta one, in PySCF (5 atoms): 38 s on 4 vCPUs (AMD EPYC)."]}